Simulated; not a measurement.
{"title": "Diffusion of Br through fcc Co, as an interstitial", "series": ["Br in elemental metals, between the sites", "Light impurities in fcc Co, between the sites"], "method": "Plane-wave PAW DFT in VASP 6.6.1, in a neutral periodic cell of the ideal crystal, of fixed size, with no spin–orbit coupling. The crystal is treated as wholly ferromagnetic, even above its Curie point, and RPBE leads since r²SCAN overstates such metals' magnetism. No other magnetic order was tried. The learned potentials PET-OMat-S 1.0 and PET-MAD-S 1.6 proposed structures and shaped the optimiser's steps, and give none of the values. RPBE relaxed them with quicker settings: a coarse 2×2×2 k-mesh, a smearing of 0.2 eV, a cutoff of 400 eV, and softer PAW datasets, some with fewer semicore shells. Those also gave the guest's force constants, by central differences with the host held still. Its final energies are single points at 500 eV, with the recommended or harder datasets, on a 6×6×6 mesh in the coarse mesh's density (Harris's energy), extrapolated from a smearing of 0.1 eV to none. For those each structure was given any symmetry that it had within 0.1 Å, and stretched to those datasets' lattice, which was relaxed at 800 eV. r²SCAN and PBEsol gave single points at those structures on the coarse mesh, stretched to each one's own lattice, and take RPBE's correction for the mesh and its force constants. Each relaxed its own gases and elements.", "search": "Between them the potentials found 13 forms and tried 82 paths. RPBE's runs on those that could matter numbered 35 for single points, 3 for relaxations and 2 for searches for saddles. Each new saddle that converged was followed down to its ends. Twenty random cases were searched again, harder and from another seed but with the same potentials. They gave no path that was over 0.02 eV (1%) lower. The guest may push out a host atom that stays near, but the crystal has no other defect. In a real film, grain boundaries are often much faster than the lattice.", "definitions": "A migration barrier is the highest saddle of the lowest path found on which the guest can travel without end in those directions, over its lowest form. Directions are on the conventional cell's three axes. The diffusivity is a lone interstitial's, from harmonic transition-state theory for each hop found, summed over the crystal's network of them. It counts only the guest's own vibrations, and leaves out the host's, tunnelling, recrossing, expansion, melting and changes of phase. The theory fails where a barrier is under a few kT, and an error of 0.1 eV is 0.75 decades at 400 °C. The activation energy and D₀ are those of the tangent to ln D against 1/kT. The permeability is the interstitials' steady flux times a film's thickness, with 1 bar of each named gas on one side and no guest on the other. It assumes a dilute solution, surfaces in equilibrium with the gases, and that no compound of the guest forms, so under a reactive gas it's only a coefficient, to be scaled down to the guest's real activity. A relaxation volume is the defect's swelling of the crystal at a fixed shape: the rise in the cell's pressure times its volume, over the bulk modulus for an even scaling of the perfect crystal. A free crystal's can differ much where the crystal is anisotropic or its atoms shift under pressure, and a small one even in sign. The strain energy is roughly what the even swelling would release, and hasn't been taken off.", "known_errors": "We found no sound measurement for this sort of guest and host, so these values are unchecked. In tests, a still finer mesh moved barriers by up to 0.04 eV (3%) in eight cases, harder datasets at 600 eV by up to 0.01 eV (1%) in six, and a self-consistent density by as much in five. The fine mesh's own correction can be 0.2 eV (about 10%), so the path that the coarse one chose may not be quite the lowest. The cell's size wasn't tested. Relaxation volumes come from the coarse mesh, and were up to 12% off for five interstitials, and probably about 20% for copper's vacancy, though one doubtful test gave 50%. A hop that seemed to lie well under the highest had only one single point, which can miss its top.", "doubts": ["Some of these results are doubtful; see the notes after them."], "host": {"name": "fcc Co", "structure": "face-centred cubic", "space_group": "Fm-3m (225)", "RPBE lattice constants, Å": [3.554, 3.554, 3.554], "RPBE bulk modulus, under a uniform stretch with no relaxation, GPa": 189, "supercell": "108 sites, about 10 Å or more from their images", "moment, μB per atom": {"RPBE": 1.71, "r²SCAN": 1.88, "PBEsol": 1.6}}, "traps": "In RPBE, a vacancy binds this guest by 4.69 eV. With vacancies in equilibrium, RPBE has only about 10^-22 of the guests as interstitials at 400 °C. So a measured diffusivity would be that much lower, unless the guest moves faster with vacancies, which wasn't calculated. Such traps lower the effective diffusivity, but not the steady permeation by interstitials.", "values": {"migration barrier in all three dimensions, eV": {"static": {"RPBE": 0.69, "r²SCAN": 0.62, "PBEsol": 0.88}, "with zero-point energies": {"RPBE": 0.66, "r²SCAN": 0.62, "PBEsol": 0.85}}, "agreement": "RPBE, r²SCAN and PBEsol put the lowest static barrier from 0.62 to 0.88 eV, a spread of 38% of RPBE's value. Only RPBE is at its own minimum and saddle, which may explain part of that.", "diffusivity": {"log₁₀ D, with D in m²/s": {"100 °C": {"RPBE": -15.4, "r²SCAN": -15.8, "PBEsol": -17.8}, "400 °C": {"RPBE": -11.6, "r²SCAN": -12.0, "PBEsol": -12.7}, "800 °C": {"RPBE": -9.9, "r²SCAN": -10.2, "PBEsol": -10.5}}, "activation energy at 400 °C, eV": {"RPBE": 0.62, "r²SCAN": 0.63, "PBEsol": 0.81}, "log₁₀ D₀ at 400 °C, with D₀ in m²/s": {"RPBE": -6.9, "r²SCAN": -7.3, "PBEsol": -6.6}}, "log₁₀ of the permeability, in atoms m⁻¹ s⁻¹": {"under Br₂": {"100 °C": {"RPBE": -73.5, "r²SCAN": -87.0, "PBEsol": -70.7}, "400 °C": {"RPBE": -32.4, "r²SCAN": -40.4, "PBEsol": -30.8}, "800 °C": {"RPBE": -13.2, "r²SCAN": -18.7, "PBEsol": -12.3}}, "under HBr and H₂": {"100 °C": {"RPBE": -80.4, "r²SCAN": -94.6, "PBEsol": -78.2}, "400 °C": {"RPBE": -36.4, "r²SCAN": -44.9, "PBEsol": -35.2}, "800 °C": {"RPBE": -15.9, "r²SCAN": -21.6, "PBEsol": -15.2}}}}, "the lowest form, in RPBE": {"form": "The guest lies 1.04 Å from the nearest site, which is one of Co. Site with no atom of its own within 0.7 Å: Co (1.0 Å from the guest). An atom of Co (2.1 Å from the guest) lies off the sites, or shares one.", "guest's nearest atoms' distances, Å": {"Co": [2.13, 2.24, 2.24, 2.24, 2.24, 2.62]}, "guest's Bader charge, e": -0.5, "guest's Bader volume, Å³": 14.8, "guest's moment, μB": 0.05, "change in the cell's moment, μB": -2.6, "quanta of the guest's vibrations, meV": [25, 25, 32], "relaxation volume, Å³": 25.6, "strain energy of the fixed cell, eV": 0.32, "atoms around the guest (x y z from it, Å)": "Co 2.13 0.00 0.00; Co -0.88 0.00 -2.06; Co -0.88 0.00 2.06; Co -0.88 -2.06 0.00; Co -0.88 2.06 0.00; Co -2.62 0.00 0.00; Co 1.08 -1.81 -1.81; Co 1.08 1.81 -1.81; Co 1.08 -1.81 1.81; Co 1.08 1.81 1.81"}, "the highest saddle for travel in all three dimensions, in RPBE": {"on a hop in which": "an atom of Co moves 1.12 Å and an atom of Co moves 1.02 Å", "form": "The guest is on a site of Co, 0.28 Å from its centre. Site with no atom of its own within 0.7 Å: Co (3.6 Å from the guest). An atom of Co (3.6 Å from the guest) lies off the sites, or shares one. An atom of Co (3.7 Å from the guest) lies off the sites, or shares one.", "guest's nearest atoms' distances, Å": {"Co": [2.36, 2.47, 2.47, 2.48, 2.48, 2.6, 2.6, 2.71, 2.71, 2.74, 2.92, 2.92]}, "guest's Bader charge, e": -0.47, "guest's Bader volume, Å³": 16.0, "guest's moment, μB": 0.11, "change in the cell's moment, μB": -1.7, "quanta of the guest's vibrations, meV": [13, 15, 20], "relaxation volume, Å³": 28.1, "strain energy of the fixed cell, eV": 0.38, "atoms around the guest (x y z from it, Å)": "Co 1.13 0.00 -2.07; Co 0.05 -1.88 1.60; Co 0.05 1.88 1.60; Co 1.77 0.00 1.73; Co -1.87 0.00 1.63; Co -1.80 -1.86 -0.28; Co -1.80 1.86 -0.28; Co 1.95 -1.86 -0.30; Co 1.95 1.86 -0.30; Co -1.73 0.00 -2.13; Co -0.02 -1.99 -2.14; Co -0.02 1.99 -2.14; Co -0.01 0.00 3.35"}, "path": {"about": "These hops can be repeated without end, with any steps between forms that differ by under 0.35 Å, which are taken to have no barrier and aren't listed. Energies here are RPBE's with the quicker settings, which can be 0.1 eV or more off, over form A, which is the lowest. A form with no energy wasn't fully relaxed in DFT, and its shape may be a learned potential's.", "forms": {"A": {"energy, eV": 0.0, "form": "The guest lies 1.04 Å from the nearest site, which is one of Co. Site with no atom of its own within 0.7 Å: Co (1.0 Å from the guest). An atom of Co (2.1 Å from the guest) lies off the sites, or shares one.", "guest's nearest atoms' distances, Å": {"Co": [2.13, 2.24, 2.24, 2.24, 2.24, 2.62]}}, "B": {"energy, eV": null, "form": "The guest lies 1.46 Å from the nearest site, which is one of Co. Sites with no atom of their own within 0.7 Å: Co (1.5 Å from the guest), Co (1.5 Å from the guest). An atom of Co (2.2 Å from the guest) lies off the sites, or shares one. An atom of Co (2.2 Å from the guest) lies off the sites, or shares one.", "guest's nearest atoms' distances, Å": {"Co": [2.17, 2.17, 2.22, 2.23, 2.36, 2.36, 2.74, 2.76]}}, "C": {"energy, eV": 0.1, "form": "The guest is on a site of Co, 0.48 Å from its centre. Site with no atom of its own within 0.7 Å: Co (2.9 Å from the guest). An atom of Co (2.3 Å from the guest) lies off the sites, or shares one. An atom of Co (3.5 Å from the guest) lies off the sites, or shares one.", "guest's nearest atoms' distances, Å": {"Co": [2.26, 2.37, 2.37, 2.37, 2.4, 2.67, 2.67, 2.69, 2.69]}}, "D": {"energy, eV": null, "form": "The guest is on a site of Co, 0.03 Å from its centre. Site with no atom of its own within 0.7 Å: Co (3.5 Å from the guest). An atom of Co (3.7 Å from the guest) lies off the sites, or shares one. An atom of Co (3.7 Å from the guest) lies off the sites, or shares one.", "guest's nearest atoms' distances, Å": {"Co": [2.56, 2.57, 2.63, 2.64, 2.64, 2.65, 2.65, 2.66, 2.66, 2.67, 2.68, 2.69]}}}, "hops": [{"from": "A", "to": "B", "top, eV": null, "note": "No saddle was shown to join these forms. The path is a learned potential's or a straight one, which DFT checked only by single points."}, {"from": "B", "to": "A", "top, eV": null, "note": "No saddle was shown to join these forms. The path is a learned potential's or a straight one, which DFT checked only by single points."}, {"from": "A", "to": "C", "top, eV": null, "note": "No saddle was shown to join these forms. The path is a learned potential's or a straight one, which DFT checked only by single points."}, {"from": "C", "to": "D", "in which": "an atom of Co moves 1.12 Å and an atom of Co moves 1.02 Å", "top, eV": 0.7}, {"from": "D", "to": "C", "in which": "an atom of Co moves 1.12 Å and an atom of Co moves 1.02 Å", "top, eV": 0.7}, {"from": "C", "to": "A", "top, eV": null, "note": "No saddle was shown to join these forms. The path is a learned potential's or a straight one, which DFT checked only by single points."}]}, "notes_on_the_results": {"doubts": ["The fixed cell holds 0.32 eV of strain with the lowest interstitial, and in a larger one its energy would probably be lower by half of that or more.", "The fixed cell holds 0.38 eV of strain with the highest saddle, and in a larger one its energy would probably be lower by half of that or more.", "At a limiting saddle it's mostly the host's atoms that move, so its prefactor assumes a quantum of 20 meV for them."]}, "run_times": ["a perfect crystal, relaxed in r²SCAN in VASP, 2 runs (1 to 2 atoms): 142 to 189 s each on 32 vCPUs (AMD EPYC, Intel Xeon).", "a perfect crystal, relaxed in PBEsol in VASP, 2 runs (1 to 2 atoms): 55 to 140 s each on 32 vCPUs (AMD EPYC).", "a perfect crystal, relaxed in RPBE in VASP, 3 runs (1 to 2 atoms): 42 to 172 s each on 32 vCPUs (AMD EPYC).", "a reference gas, relaxed in r²SCAN in VASP, with its vibrations, 3 runs (2 atoms): 171 to 225 s each on 16 vCPUs (AMD EPYC).", "a reference gas, relaxed in PBEsol in VASP, with its vibrations, 3 runs (2 atoms): 78 to 195 s each on 16 vCPUs (AMD EPYC).", "a reference gas, relaxed in RPBE in VASP, with its vibrations, 3 runs (2 atoms): 80 to 177 s each on 16 vCPUs (AMD EPYC).", "single points in RPBE in VASP, with Bader charges by critic2, and RPBE's levels on the fine mesh, 5 runs (108 to 109 atoms): 2,041 to 12,320 s each on 32 vCPUs (AMD EPYC, Intel Xeon).", "a r²SCAN single point in VASP, on the coarse mesh, 5 runs (108 to 109 atoms): 3,725 to 4,991 s each on 16 vCPUs (AMD EPYC, Intel Xeon).", "a PBEsol single point in VASP, on the coarse mesh, 5 runs (108 to 109 atoms): 1,581 to 2,827 s each on 16 vCPUs (AMD EPYC, Intel Xeon).", "a search for forms and paths with the learned potential PET-OMat-S 1.0, which only proposes structures (109 atoms): 595 s on 8 vCPUs (AMD EPYC).", "a search for forms and paths with the learned potential PET-MAD-S 1.6, which only proposes structures (109 atoms): 811 s on 8 vCPUs (AMD EPYC).", "the choice of the next runs, with any further paths from the learned potential PET-OMat-S 1.0, 5 runs: 3 to 23 s each on 4 vCPUs (AMD EPYC, Intel Xeon).", "a RPBE single point in VASP, to screen a proposed structure, 35 runs (109 atoms): 1,046 to 3,952 s each on 16 vCPUs (AMD EPYC, Intel Xeon).", "a RPBE relaxation in VASP, with the guest's force constants, 3 runs (109 atoms): 2,266 to 8,276 s each on 32 vCPUs (AMD EPYC).", "a RPBE search for a saddle in VASP, with the guest's force constants and a descent to its ends, 2 runs (109 atoms): 4,079 to 9,895 s each on 32 vCPUs (AMD EPYC, Intel Xeon)."]}